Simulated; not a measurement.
{"series": "Adsorption of the compounds MMe3 on Ge(100)-(2×1), with one OH and one H on each dimer, and every OH on the same side of the row", "what_changes": "the central atom M", "about": "These values are gathered from the members' own records, and the series may have further members that aren't given here. A pair of members is compared in the methods that have both. The methods disagree on it if two put it in opposite orders, each by more than any stated margin, and it's otherwise too close to tell if one is within that margin. Signs are counted likewise. A percentage is null where the mean size is within the margin. Agreement between methods doesn't show that they're right.", "quantities": [{"quantity": "adsorption energy, in eV", "methods_and_checks": ["Plane-wave PAW DFT, with one adsorbate in a periodic slab's cell. A learned potential proposed the poses, r²SCAN+rVV10 relaxed the best, and the other functionals took its lowest structure, which they relaxed again on metals and left as it was elsewhere, so another form may be lower in them. Each value is for the lowest structure found in which the adsorbate stays whole, counted from the clean slab and the free adsorbate, and is negative for binding. A member that reacted in every start, or in effect in its lowest structure, is missing. Reactions weren't searched for and no barrier was calculated, so a member with no remark on a lower product may be only metastable too. Members can also differ in their cell, as each one's coverage shows, and unlike surfaces in their slab's thickness and in how fully they're ended."], "members": [{"member": "AlMe3", "note": "0.8 per nm²; Al bonded to the surface's O at 1.92 Å; counted from the monomer, though its vapour can be largely dimers; the search also met a lower product of a reaction, at -2.70 eV in r²SCAN+rVV10; its class is unchecked against measurements", "r²SCAN+rVV10": -1.53, "rev-vdW-DF2": -1.36, "RPBE-D3": -1.24, "HSE06-D3": -1.53, "ωB97M-V": -1.55}, {"member": "GaMe3", "note": "0.8 per nm²; Ga bonded to the surface's O at 2.10 Å; the search also met a lower product of a reaction, at -1.69 eV in r²SCAN+rVV10; its class is unchecked against measurements", "r²SCAN+rVV10": -1.07, "rev-vdW-DF2": -0.89, "RPBE-D3": -0.8, "HSE06-D3": -1.05, "ωB97M-V": -1.08}, {"member": "InMe3", "note": "0.8 per nm²; In bonded to the surface's O at 2.31 Å; the search also met a lower product of a reaction, at -1.62 eV in r²SCAN+rVV10; its class is unchecked against measurements", "r²SCAN+rVV10": -1.08, "rev-vdW-DF2": -0.88, "RPBE-D3": -0.78, "HSE06-D3": -1.07, "ωB97M-V": -1.11}], "agreement": {"margin": 0.05, "all methods": {"on_each_member's_sign": {"agree": 3, "disagree": 0}, "on_each_pair's_order": {"agree": 2, "disagree": 0, "too_close_to_tell": 1}}, "rev-vdW-DF2 against r²SCAN+rVV10": {"on_each_member's_sign": {"agree": 3, "disagree": 0}, "on_each_pair's_order": {"agree": 2, "disagree": 0, "too_close_to_tell": 1}, "mean_difference": 0.183, "mean_absolute_difference_as_percent_of_the_mean_size": 14.9, "mean_absolute_difference_in_changes_between_members_as_percent_of_their_mean_size": 6.5}, "RPBE-D3 against r²SCAN+rVV10": {"on_each_member's_sign": {"agree": 3, "disagree": 0}, "on_each_pair's_order": {"agree": 2, "disagree": 0, "too_close_to_tell": 1}, "mean_difference": 0.287, "mean_absolute_difference_as_percent_of_the_mean_size": 23.4, "mean_absolute_difference_in_changes_between_members_as_percent_of_their_mean_size": 6.5}, "HSE06-D3 against r²SCAN+rVV10": {"on_each_member's_sign": {"agree": 3, "disagree": 0}, "on_each_pair's_order": {"agree": 2, "disagree": 0, "too_close_to_tell": 1}, "mean_difference": 0.01, "mean_absolute_difference_as_percent_of_the_mean_size": 0.8, "mean_absolute_difference_in_changes_between_members_as_percent_of_their_mean_size": 4.3}, "ωB97M-V against r²SCAN+rVV10": {"on_each_member's_sign": {"agree": 3, "disagree": 0}, "on_each_pair's_order": {"agree": 2, "disagree": 0, "too_close_to_tell": 1}, "mean_difference": -0.02, "mean_absolute_difference_as_percent_of_the_mean_size": 1.6, "mean_absolute_difference_in_changes_between_members_as_percent_of_their_mean_size": 4.3}}}]}